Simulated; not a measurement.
{"property": "nucleation of a metal on a surface: a small cluster, flat against heaped", "metal": "Sb", "atoms": 2, "substrate": "a free monolayer of MoS₂, with one top S in 16 missing", "series": ["Sb clusters on a free monolayer of MoS₂, with one top S in 16 missing, by the number of atoms", "Clusters of 2 atoms on a free monolayer of MoS₂, with one top S in 16 missing, by the metal", "Clusters of 2 Sb atoms, by the substrate"], "slab": "The sheet has the bulk crystal's lattice, and one atom is held so that it can't drift. Its cell has 47 atoms.", "method": "Plane-wave PAW DFT, with a dipole correction, a 2×2 k-mesh and 0.03 eV of Gaussian smearing, from which the energies are extrapolated to none. r²SCAN+rVV10 (cutoff 450 eV) chose the structures. PBEsol (420 eV) and rev-vdW-DF2 (420 eV) relaxed those again wherever they give a value, with no wider search. All are on r²SCAN+rVV10's lattice. HSE06+D3(BJ) (420 eV) gives single points on r²SCAN+rVV10's structures. In the DFT code each final energy had a search for lower electronic states with collinear spins, which doesn't try every magnetic order. There is no spin–orbit, zero-point or thermal term, and no vibrations were calculated. The free atom is in each method's lowest state, which needn't be the real atom's.", "search": "The learned potentials PET-MAD-S v1.6.0 and PET-OMat-S v1.0.0 (with D3) and a third one relaxed 350 random, grown and altered starts, and any that split or came within 4.3 Å of its periodic image was dropped. r²SCAN+rVV10 at 450 eV on a 1×1 k-mesh shifted off Γ began to relax 13 of their low structures, and went on with 3, of which 2 had the full settings. A potential also chose some of the relaxations' steps, but every structure here ends on DFT's own forces (at most 0.06 eV/Å, or 0.08 in the other relaxed methods).", "definitions": "A cluster is heaped if an atom sits on top of others, or stands over 1.2 Å above one and clearly further from the slab, so an upright one counts. Any other is called flat, and can be tilted, puckered or even three-dimensional. Either may be a saddle. One under which a bond of the slab has parted counts apart, as reacted. Reactions, alloying and defects weren't searched for. But for their difference, the energies are of the lower of flat and heaped, and a positive binding is a gain.", "known_errors": "This method missed our own marks against measurements. In r²SCAN+rVV10, dimers' binding on metals had a median error of 47% (0.09 eV; always guessing the measured median gives 34%), too strong in 6 of 14, with the right sign in 10 of 11 changes over 0.1 eV. Lone atoms' binding, nearly all on metals, had a median error of 26% (0.53 eV; always guessing the measured median gives 15%), too strong in 21 of 26, with the right sign in 48 of 62 changes over 0.1 eV. Whether the flat cluster of six is the lower gave the observed wetting in 50 of 59 pairs, and wrongly said 'wets' in 9 and 'does not wet' in 0, while guessing that metals alone are wetted gets 50. No nitride, silica or passivated face was among these. A search of twice the effort from another seed, on 25 random pairs of this sort, ended over 0.1 eV lower for 8 of 129 structures and as much higher for 1 (by at most 1.2 eV, or 11% of that one's binding against free atoms). It found 6 forms that the first hadn't, and missed 3. With a denser mesh (and a metal one layer thicker) or a wider sheet, the binding per atom of 12 clusters of four against free atoms moved by at most 0.09 eV (2%). Heaped less flat moved by at most 0.11 eV (10% of its mean size), but for one case whose new search missed the lowest heap, by 2.0 eV.", "doubts": ["The lone adatom sits in the cell's one vacancy, so a binding against lone adatoms or smaller clusters sets one cluster on one vacancy against parts that each have their own. It's far weaker than the binding of an atom that arrives over the perfect sheet, and a negative value doesn't mean that the atoms repel."], "note": "Its flat form's atoms differ in height by 1.7 Å, so that form isn't a level layer.", "energies_eV": {"heaped less flat, for the whole cluster (positive if flat is lower)": {"r²SCAN+rVV10": -0.17, "PBEsol": 0.14, "rev-vdW-DF2": 0.05, "HSE06+D3(BJ)": -0.1}, "binding per atom, against lone adatoms": {"r²SCAN+rVV10": -0.83, "PBEsol": -0.94, "rev-vdW-DF2": -0.88, "HSE06+D3(BJ)": -1.02}, "binding of the last atom, against a lone adatom": {"r²SCAN+rVV10": -1.67, "PBEsol": -1.88, "rev-vdW-DF2": -1.75, "HSE06+D3(BJ)": -2.05}, "binding per atom, against free atoms": {"r²SCAN+rVV10": 2.39, "PBEsol": 2.73, "rev-vdW-DF2": 2.48, "HSE06+D3(BJ)": 2.92}}, "agreement_on_the_sign": {"heaped less flat, for the whole cluster (positive if flat is lower)": "the methods disagree", "binding per atom, against lone adatoms": "all 4 methods agree"}, "structures_in_r²SCAN+rVV10": {"surface_cell_ang": [[12.69, 0.0], [-6.35, 10.99]], "flat": {"shape": "a line", "raised_atoms": 0, "distances_between_neighbours_ang": [2.79], "each_atom's_nearest_in_the_slab_ang": ["Mo 2.76, Mo 2.76, Mo 2.79", "S 2.47"], "heights_over_the_clean_slab's_highest_atom_but_H_ang": [0.5, 2.22], "largest_move_of_a_slab_atom_but_H_ang": 0.18, "bader_charge_e": 0.34, "atoms'_Hirshfeld_moments_muB": [0.0, 0.0], "moment_of_the_cell_muB": 0.0, "highest_filled_and_lowest_empty_level_on_the_mesh_from_the_vacuum_eV": [-5.13, -4.32], "binding_within_the_cluster_lifted_off_and_frozen_eV": 2.39, "binding_of_that_frozen_cluster_to_the_slab_eV": 2.22, "distance_to_its_periodic_image_ang": 10.6, "atoms_from_its_middle_ang": ["Sb 0.56 -0.94 -0.86", "Sb -0.56 0.94 0.86"], "nearest_slab_atoms_ang": ["S -1.05 1.78 -1.41", "Mo 0.49 -2.83 -2.87", "Mo 2.14 0.00 -2.92", "Mo -1.11 -0.08 -2.93", "S 3.73 -0.95 -1.38", "S 2.14 1.83 -1.38", "S 2.12 -3.75 -1.36", "S -2.68 -0.99 -1.39", "S -1.11 -3.75 -1.36"]}, "heaped": {"shape": "a line", "raised_atoms": 1, "distances_between_neighbours_ang": [2.69], "each_atom's_nearest_in_the_slab_ang": ["S 4.43", "Mo 2.69, Mo 2.69, Mo 2.69"], "heights_over_the_clean_slab's_highest_atom_but_H_ang": [3.01, 0.32], "largest_move_of_a_slab_atom_but_H_ang": 0.17, "bader_charge_e": 0.22, "atoms'_Hirshfeld_moments_muB": [1.7, 0.0], "moment_of_the_cell_muB": 2.0, "highest_filled_and_lowest_empty_level_on_the_mesh_from_the_vacuum_eV": [-5.5, -4.34], "binding_within_the_cluster_lifted_off_and_frozen_eV": 2.58, "binding_of_that_frozen_cluster_to_the_slab_eV": 2.21, "distance_to_its_periodic_image_ang": 12.7, "atoms_from_its_middle_ang": ["Sb 0.00 0.00 1.35", "Sb 0.00 0.00 -1.35"], "nearest_slab_atoms_ang": ["Mo -1.65 0.95 -3.25", "Mo 1.64 0.95 -3.25", "Mo 0.00 -1.90 -3.25", "S 3.22 0.00 -1.71", "S 1.61 2.79 -1.71", "S 1.61 -2.79 -1.70", "S -1.61 -2.79 -1.70", "S -1.61 2.79 -1.70", "S -3.22 0.00 -1.70", "S 0.00 0.00 -4.71"]}}, "states_in_HSE06+D3(BJ)": {"flat": {"moment_of_the_cell_muB": 0.0, "highest_filled_and_lowest_empty_level_on_the_mesh_from_the_vacuum_eV": [-5.34, -4.11]}, "heaped": {"moment_of_the_cell_muB": 2.0, "highest_filled_and_lowest_empty_level_on_the_mesh_from_the_vacuum_eV": [-5.68, -4.17]}, "clean slab": {"band_edges_from_the_vacuum_on_a_3x3_mesh_through_Gamma_eV": [-6.25, -4.62]}, "D3's_part_of_heaped_less_flat_which_can_jump_with_coordination_eV": 0.14}, "lone_adatom": {"binding_against_the_free_atom_eV": {"r²SCAN+rVV10": 3.23, "PBEsol": 3.67, "rev-vdW-DF2": 3.36, "HSE06+D3(BJ)": 3.94}, "in_r²SCAN+rVV10": {"each_atom's_nearest_in_the_slab_ang": ["Mo 2.78, Mo 2.78, Mo 2.82, S 3.17, S 3.17"], "heights_over_the_clean_slab's_highest_atom_but_H_ang": [0.51], "largest_move_of_a_slab_atom_but_H_ang": 0.14, "bader_charge_e": 0.19, "atoms'_Hirshfeld_moments_muB": [0.2], "moment_of_the_cell_muB": 1.0, "highest_filled_and_lowest_empty_level_on_the_mesh_from_the_vacuum_eV": [-5.89, -5.67]}}, "free_atom's_unpaired_electrons": {"r²SCAN+rVV10": 3.0, "PBEsol": 3.0, "rev-vdW-DF2": 3.0, "HSE06+D3(BJ)": 3.0}, "clean_slab_in_r²SCAN+rVV10": {"band_edges_from_the_vacuum_on_a_3x3_mesh_through_Gamma_eV": [-6.02, -4.85]}, "run_times": ["relaxations with a learned potential, and not DFT, 6 runs (48 to 49 atoms): 1 to 8 s each on one shared H100.", "search for a cluster's structures on the learned potential PET-MAD-S v1.6.0, 2 runs (48 to 49 atoms): 69 to 148 s each on 8 vCPUs (AMD EPYC).", "search for a cluster's structures on the learned potential PET-OMat-S v1.0.0, 2 runs (48 to 49 atoms): 83 to 204 s each on 8 vCPUs (AMD EPYC).", "r²SCAN+rVV10 points of a first look at a cluster, in the DFT code, 3 runs (48 to 49 atoms): 57 to 343 s each on 8 vCPUs (AMD EPYC 9755, Intel Xeon).", "r²SCAN+rVV10 points of a first look at a cluster (first steps chosen on PET-MAD-S v1.6.0, corrected to them), in the DFT code, 9 runs (48 to 49 atoms): 79 to 429 s each on 8 vCPUs (AMD EPYC, AMD EPYC 9755, Intel Xeon).", "r²SCAN+rVV10 points of a first look at a cluster (first steps chosen on PET-OMat-S v1.0.0, corrected to them), in the DFT code, 4 runs (48 to 49 atoms): 73 to 213 s each on 8 vCPUs (AMD EPYC 9755, Intel Xeon).", "r²SCAN+rVV10 points that relax a cluster (first steps chosen on PET-MAD-S v1.6.0, corrected to them), in the DFT code (49 atoms): 53 s on 8 vCPUs (AMD EPYC).", "r²SCAN+rVV10 points that relax a cluster (first steps chosen on PET-OMat-S v1.0.0, corrected to them), in the DFT code, 2 runs (48 to 49 atoms): 59 to 191 s each on 8 vCPUs (Intel Xeon).", "r²SCAN+rVV10 points that relax a cluster, with the search for lower states (first steps chosen on PET-MAD-S v1.6.0, corrected to them), in the DFT code (49 atoms): 246 s on 16 vCPUs (AMD EPYC).", "r²SCAN+rVV10 points that relax a cluster, with the search for lower states, in the DFT code (49 atoms): 138 s on 16 vCPUs (AMD EPYC).", "PBEsol points that relax a cluster, with the search for lower states (first steps chosen on PET-MAD-S v1.6.0, corrected to them), in the DFT code (49 atoms): 79 s on 16 vCPUs (AMD EPYC).", "rev-vdW-DF2 points that relax a cluster, with the search for lower states (first steps chosen on PET-MAD-S v1.6.0, corrected to them), in the DFT code (49 atoms): 147 s on 16 vCPUs (Intel Xeon).", "HSE06+D3(BJ) single point of a cluster on its slab, with the search for lower states, in the DFT code, 3 runs (48 to 49 atoms): 377 to 974 s each on 32 vCPUs (AMD EPYC, AMD EPYC 9755).", "r²SCAN+rVV10 single points of a cluster lifted off its slab, with the search for lower states, in the DFT code, 2 runs (2 atoms): 42 to 56 s each on 8 vCPUs (AMD EPYC).", "PBEsol points that relax a cluster, with the search for lower states, in the DFT code (49 atoms): 119 s on 16 vCPUs (Intel Xeon).", "rev-vdW-DF2 points that relax a cluster, with the search for lower states, in the DFT code (49 atoms): 107 s on 16 vCPUs (AMD EPYC).", "r²SCAN+rVV10 relaxation of a clean slab (47 atoms): 125 s on 16 vCPUs (AMD EPYC).", "test of whether clusters break a slab's bonds, on the learned potential PET-MAD-S v1.6.0 (51 atoms): 123 s on 4 vCPUs (AMD EPYC).", "test of whether clusters break a slab's bonds, on the learned potential PET-OMat-S v1.0.0 (51 atoms): 123 s on 4 vCPUs (AMD EPYC).", "drawing of a cluster's random starts, 14 runs (48 to 53 atoms): 2 to 7 s each on 4 vCPUs (AMD EPYC, Intel Xeon).", "r²SCAN+rVV10 points that relax a cluster, with the search for lower states (first steps chosen on PET-OMat-S v1.0.0, corrected to them), in the DFT code (48 atoms): 380 s on 16 vCPUs (AMD EPYC 9755).", "PBEsol relaxation of a clean slab, 2 runs (47 atoms): 14 to 40 s each on 16 vCPUs (AMD EPYC).", "PBEsol points that relax a cluster, with the search for lower states (first steps chosen on PET-OMat-S v1.0.0, corrected to them), in the DFT code (48 atoms): 84 s on 16 vCPUs (AMD EPYC).", "rev-vdW-DF2 relaxation of a clean slab, 2 runs (47 atoms): 23 to 50 s each on 16 vCPUs (AMD EPYC).", "rev-vdW-DF2 points that relax a cluster, with the search for lower states (first steps chosen on PET-OMat-S v1.0.0, corrected to them), in the DFT code (48 atoms): 297 s on 16 vCPUs (Intel Xeon).", "r²SCAN+rVV10 single point of a clean slab, with the search for lower states, in the DFT code (47 atoms): 124 s on 16 vCPUs (AMD EPYC).", "r²SCAN+rVV10 states of a free atom in the DFT code (1 atoms): 40 s on 8 vCPUs (AMD EPYC).", "r²SCAN+rVV10 single point of a clean slab, for its band edges, in the DFT code (47 atoms): 10 s on one H200.", "PBEsol single point of a clean slab, with the search for lower states, in the DFT code (47 atoms): 35 s on 16 vCPUs (AMD EPYC).", "PBEsol states of a free atom in the DFT code (1 atoms): 12 s on 8 vCPUs (AMD EPYC).", "rev-vdW-DF2 single point of a clean slab, with the search for lower states, in the DFT code (47 atoms): 39 s on 16 vCPUs (AMD EPYC).", "rev-vdW-DF2 states of a free atom in the DFT code (1 atoms): 35 s on 8 vCPUs (Intel Xeon).", "HSE06+D3(BJ) single point of a clean slab, with the search for lower states, in the DFT code (47 atoms): 30 s on one H100.", "HSE06+D3(BJ) states of a free atom in the DFT code (1 atoms): 36 s on 8 vCPUs (Intel Xeon).", "HSE06+D3(BJ) single point of a clean slab, for its band edges, in the DFT code (47 atoms): 10 s on one H100."]}